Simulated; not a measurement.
{"formula": "Bi2TaO5F", "space_group": "Pca2_1", "property": "band gap", "method": {"name": "HSE06, without phonons or spin–orbit coupling, but for the values that name the coupling", "program": "dft", "known_error": "In our tests on 25 oxides of early transition metals to which it gave 2 to 4 eV, HSE06 missed the measured gap, mostly an edge of absorption, by 0.4 eV on average, and was usually too wide."}, "notes": ["The change that spin–orbit coupling makes to the gap is from HSE06 made self-consistent with it.", "HSE06's band edges weren't searched for again with the coupling, so its gap with that may really be narrower.", "Coordinates of k are in the reciprocal axes of the conventional cell."], "caution": "The crystal's structure or ground state is in some doubt; see the notes after the results.", "structure": {"cell": {"a": 5.419, "b": 16.656, "c": 5.422}, "sites": [["Bi", "4a", 0.0014, 0.0759, 0], ["Bi", "4a", 0.0253, 0.577, 0.4605], ["Ta", "4a", 0.0077, 0.7506, 0.006], ["O", "4a", 0.0737, 0.6408, 0.0214], ["O", "4a", 0.2186, 0.7833, 0.2896], ["O", "4a", 0.2207, 0.2487, 0.2289], ["O", "4a", 0.2402, 0.5007, 0.7285], ["O", "4a", 0.2487, 0.9964, 0.7543], ["F", "4a", 0.0479, 0.1203, 0.5054]], "relaxed_in": "r²SCAN", "starting_structure": "a guess, made by putting other elements into another crystal's structure, and relaxing or resizing it with learned potentials"}, "values": {"band_gap_eV": 3.96, "gap_type": "direct", "valence_top_at": "Γ", "conduction_bottom_at": "Γ", "least_direct_gap_eV": 3.96, "band_gap_with_spin_orbit_eV": 3.37, "least_direct_gap_with_spin_orbit_eV": 3.37}, "ground_state": {"method": "r²SCAN", "program": "dft", "energy_above_hull_meV_per_atom": 0, "band_gap_eV": 3.04, "band_gap_with_spin_orbit_eV": 2.48, "magnetic_order": "none"}, "notes_on_the_results": {"notes": ["The conduction bands are as low at the zone-boundary point k = (0, 0.5, 0), to within 0.01 eV.", "The remaining notes are on the crystal's structure and ground state.", "The ground state's band edges weren't searched for again with spin–orbit coupling, so its gap with that may be too wide."]}, "run_times": {"this_property": ["HSE06 single point with band energies, 2 runs (36 atoms): 33 s (9 k-points, bands at 1 k-point) and 48 s (12 k-points, bands at 3 k-points) on 16 vCPUs (AMD EPYC).", "HSE06+SOC single point with band energies (36 atoms, 9 k-points, bands at 1 k-point): 2.0 min on 32 vCPUs (AMD EPYC).", "Together these used 87 vCPU-minutes."]}}